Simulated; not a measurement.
{"formula": "MgMn2O8", "space_group": "P-3m1", "property": "infrared spectrum", "method": {"name": "r²SCAN+rVV10, from the harmonic vibrations at Γ and the Born charges, with the response to a field in r²SCAN", "program": "dft", "known_error": "In our tests of r²SCAN on 200 measured infrared and Raman lines of 41 crystals, half of the frequencies were within 1.6% and nine in ten within 7%, soft ones worst, but no intensity was compared with a measurement."}, "notes": ["By symmetry, the optical modes are 4A1g + 5Eg, seen in Raman spectra alone; 4A2u + 5Eu, seen in infrared spectra alone; and A1u + A2g, seen in neither.", "Only a few kinds of bond are examined in naming a mode's motion, so it may also stretch others.", "The lines are at their harmonic, transverse frequencies, and a negative one is imaginary. Stability away from Γ wasn't calculated. Intensities are areas, averaged over directions and for a mole of the formula as it's written. A relative one has the largest as 100, and is null where symmetry forbids the line. Brackets give the direction of the field that is absorbed. Only the main shares of the kinetic energy are given.", "The remaining notes are on the crystal's structure and ground state.", "The gap in r²SCAN+rVV10 is typically 20 to 30% too narrow, by our tests."], "caution": "The crystal's structure or ground state is in some doubt; see the notes after the results.", "structure": {"cell": {"a": 5.574, "c": 5.322}, "sites": [["Mg", "1a", 0, 0, 0], ["Mn", "2d", "1/3", "2/3", 0.3129], ["O", "2d", "1/3", "2/3", 0.6073], ["O", "6i", 0.1763, 0.8237, 0.2164]], "relaxed_in": "r²SCAN+rVV10", "starting_structure": "a guess, made by putting other elements into another crystal's structure, and relaxing or resizing it with learned potentials"}, "values": {"infrared_active_lines": 9, "strongest_line_cm-1": null, "as_calculated_for_the_unstable_structure": {"strongest_line_cm-1": 986, "its_intensity_km_per_mol": 2622, "total_intensity_km_per_mol": 4870, "highest_polar_longitudinal_frequency_cm-1": 1065, "lines": [{"frequency_cm-1": -46, "symmetry": "Eg", "relative_intensity": null, "raman_active": true, "kinetic_energy": "O 91%", "motion": "turns MnO₄ groups"}, {"frequency_cm-1": 85, "symmetry": "A2g", "relative_intensity": null, "raman_active": false, "kinetic_energy": "O 100%", "motion": "turns MnO₄ groups"}, {"frequency_cm-1": 130, "symmetry": "Eu (⊥ c)", "relative_intensity": 2, "raman_active": false, "kinetic_energy": "O 97%", "motion": "turns MnO₄ groups"}, {"frequency_cm-1": 139, "symmetry": "A1u", "relative_intensity": null, "raman_active": false, "kinetic_energy": "O 100%", "motion": "turns MnO₄ groups"}, {"frequency_cm-1": 154, "symmetry": "A1g", "relative_intensity": null, "raman_active": true, "kinetic_energy": "Mn 50%, O 50%", "motion": "shifts MnO₄ groups"}, {"frequency_cm-1": 159, "symmetry": "Eg", "relative_intensity": null, "raman_active": true, "kinetic_energy": "O 63%, Mn 37%", "motion": "shifts MnO₄ groups"}, {"frequency_cm-1": 294, "symmetry": "Eu (⊥ c)", "relative_intensity": 37, "raman_active": false, "kinetic_energy": "Mg 79%, O 21%", "motion": "stretches Mg–O"}, {"frequency_cm-1": 310, "symmetry": "A2u (∥ c)", "relative_intensity": 11, "raman_active": false, "kinetic_energy": "Mg 89%", "motion": "stretches Mg–O"}, {"frequency_cm-1": 364, "symmetry": "Eu (⊥ c)", "relative_intensity": 1, "raman_active": false, "kinetic_energy": "O 97%", "motion": "bends MnO₄ groups"}, {"frequency_cm-1": 367, "symmetry": "Eg", "relative_intensity": null, "raman_active": true, "kinetic_energy": "O 99%", "motion": "bends MnO₄ groups"}, {"frequency_cm-1": 401, "symmetry": "A2u (∥ c)", "relative_intensity": 2, "raman_active": false, "kinetic_energy": "O 77%, Mn 22%", "motion": "bends MnO₄ groups"}, {"frequency_cm-1": 409, "symmetry": "A1g", "relative_intensity": null, "raman_active": true, "kinetic_energy": "O 81%, Mn 19%", "motion": "bends MnO₄ groups"}, {"frequency_cm-1": 428, "symmetry": "Eg", "relative_intensity": null, "raman_active": true, "kinetic_energy": "O 78%, Mn 22%", "motion": "bends MnO₄ groups"}, {"frequency_cm-1": 434, "symmetry": "Eu (⊥ c)", "relative_intensity": 3, "raman_active": false, "kinetic_energy": "O 65%, Mn 25%", "motion": "bends MnO₄ groups"}, {"frequency_cm-1": 956, "symmetry": "Eg", "relative_intensity": null, "raman_active": true, "kinetic_energy": "O 69%, Mn 31%", "motion": "stretches Mn–O antisymmetrically"}, {"frequency_cm-1": 967, "symmetry": "A2u (∥ c)", "relative_intensity": 8, "raman_active": false, "kinetic_energy": "O 98%", "motion": "stretches Mn–O symmetrically"}, {"frequency_cm-1": 977, "symmetry": "A1g", "relative_intensity": null, "raman_active": true, "kinetic_energy": "O 100%", "motion": "stretches Mn–O symmetrically"}, {"frequency_cm-1": 986, "symmetry": "Eu (⊥ c)", "relative_intensity": 100, "raman_active": false, "kinetic_energy": "O 71%, Mn 29%", "motion": "stretches Mn–O antisymmetrically"}, {"frequency_cm-1": 1033, "symmetry": "A2u (∥ c)", "relative_intensity": 21, "raman_active": false, "kinetic_energy": "O 71%, Mn 29%", "motion": "stretches Mn–O antisymmetrically"}, {"frequency_cm-1": 1035, "symmetry": "A1g", "relative_intensity": null, "raman_active": true, "kinetic_energy": "O 70%, Mn 30%", "motion": "stretches Mn–O antisymmetrically"}]}}, "ground_state": {"method": "r²SCAN+rVV10", "program": "dft", "energy_above_hull_meV_per_atom": 224, "magnetic_order": "none"}, "notes_on_the_results": {"notes": ["No line or strength counts as a value, since the structure is unstable.", "The Born charges, as means over directions and each element's atoms, are 3.26 for Mg, 2.53 for Mn and −1.04 for O. A line's dipole needn't follow from the mean Born charges, since their principal values run from −2.59 to −0.18 for O.", "An imaginary frequency means that in r²SCAN+rVV10 the crystal would distort along that vibration. Moving the atoms along the vibration at 46i cm⁻¹ would lower the space group to C2/m, or further, depending on how its components are combined.", "The remaining notes are on the crystal's structure and ground state.", "The crystal's relaxation moved far from the starting structure."]}, "run_times": {"this_property": ["r²SCAN+rVV10 finite-difference Γ-point phonons with their ground state (11 atoms, 5×5×5 k-mesh): 27 s on 16 vCPUs (AMD EPYC).", "r²SCAN DFPT permittivity and Born charges with their ground state (11 atoms, 5×5×5 k-mesh, further k-points of its own for the field's response): 13 s on 16 vCPUs (AMD EPYC).", "Together these used 11 vCPU-minutes."]}}